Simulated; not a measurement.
{"capacitor": "A film of wurtzite Al₀.₆₇Sc₀.₃₃N (0001), 8 cation planes thick, at the polar bulk's lattice, between Al(111) electrodes, polarised upwards, with one N vacancy in the layer of cation plane 7", "model": "It's a periodic stack at 0 K, which starts as one domain with abrupt, coherent interfaces, though the search may move their outermost anions. One slab of the electrode joins the film's top to the next image's bottom, which shorts the capacitor. The cell's area is 55.3 Å², each plane has 6 of the film's cations, and the electrodes are strained onto it. The alloy is one ordered arrangement, with the same composition in every layer, and its rarer cations in zigzag chains of neighbours across the film, so its gap can differ from a random alloy's. Unless a change is named, the film starts stoichiometric, in whole bilayers. Polarisation is counted from the flat, layered form's, so it points to the metal-polar face.", "method": "Plane-wave PAW DFT in VASP 6.6.1 at 520 eV, with 3 irreducible k-points, Gaussian smearing of 0.15 eV and no spin. For each face the learned potential PET-MAD proposed structures, from a basin-hopping search of the registry and the outermost atoms' places, at one orientation of the electrode. Where it found several low ones, they were ranked by three DFT steps each, in a film of 6 cation planes whose middle was held as in the bulk. The whole stack's atoms and its third cell vector were then relaxed in r²SCAN+rVV10, with PET-MAD proposing the steps. Every other method is a single point on that structure. In that relaxed stack PET-MAD tried 6 anions to take. After three DFT steps its best starts had 0.00 eV, 0.00 eV and 0.01 eV (from the unrelaxed site) over the one that was relaxed in r²SCAN+rVV10, as a neutral cell. The defect repeats every 55 Å² (1.8×10¹⁴ cm⁻²), with its nearest image 5.6 Å away. A defect can trade electrons with the electrodes, and a charged one is then a sheet of charge, which can cost more than a dilute one would. The N goes to N₂ at 0 K, with no zero-point energy or correction of the molecule's binding. Where atoms took each other's sites, the defect is given where it ended. The emptied site is carried with the cation planes beside it. The bands' shifts are those of the electrostatic potential at the cations. A barrier is the distance from the Fermi level to the film's band edge, extrapolated to its outermost cations along the straight line of the electrostatic potential at its middle's atoms, whose slope is the field. In a polar (001) fluorite that line is fitted with a tail from each face, which falls to 31% a plane, so its field is the one that the middle would have without the faces' distortions. r²SCAN+rVV10's edges are those of a crystal that repeats the film's middle, on a Γ-centred mesh and without spin–orbit coupling. A layer's offset is null where it lacks a fifth or more of the bulk's anions.", "known_errors": "These energies have no measured values to be checked against. Faces of nearly the same energy can have very different barriers, and the search can miss a lower one. Between HfO₂, Hf₀.₅Zr₀.₅O₂ and ZrO₂ on one electrode, beyond the usual shift between those films, 30% of the barriers differed by over 0.25 eV (14% of their mean), and the worst by 2.5 eV, which can reverse the change on switching. So such a difference may come from the face that was found, and not from the film or electrode.", "numerical_checks": "The relaxation took 4 DFT points, and left a largest force of 0.019 eV/Å. A single point with spin ended with no moment over 0.05 µB.", "the_film's_bulk": {"lattice": "stress-free", "atoms_in_its_cell": 12, "that_cell's_r²SCAN+rVV10_edges_A": [5.636, 5.657, 4.96], "angles_deg": [90.0, 90.0, 119.9], "gaps_eV": {"r²SCAN+rVV10": 3.28, "PBEsol": 2.8, "LDA": 2.75, "RPBE": 2.94, "TASK": 3.93, "HSE06": 4.2}, "the_polar_phase's_r²SCAN+rVV10_polarisation_across_the_film_uC_per_cm2": 106.3, "its_PBEsol_optical_permittivity": 5.7}, "the_electrodes": {"crystal": "fcc Al", "face": "Al(111)", "r²SCAN+rVV10_bulk_a_b_c_A": [3.984, 3.984, 3.984], "principal_strains_to_fit_the_film_percent": [0.5, 0.0], "atomic_planes": 5, "atoms_in_its_first_plane": {"Al": 8}}, "energy_to_make_it_eV": {"r²SCAN+rVV10": 4.71, "PBEsol": 4.2, "LDA": 4.66, "RPBE": 3.67, "the_methods_agree_in_sign": "yes", "PBEsol_on_a_finer_k-mesh": 4.26}, "without_the_defect": {"outcome": "It stays polar, with 101% of the bulk's polarisation across its middle.", "r²SCAN+rVV10_barriers_at_the_bottom_and_top_eV": {"for_electrons": [0.99, 1.13], "for_holes": [2.35, 2.22]}, "r²SCAN+rVV10_upward_field_MV_per_cm": 0.8}, "r²SCAN+rVV10_surroundings": {"the_emptied_site": {"height_above_the_bottom_cation_plane_A": 14.5, "its_nearest_atoms_before_A": "Al 1.90; Al 1.90; Sc 2.12; Sc 2.14; Sc 2.97", "and_after_A": "Al 1.91; Al 1.92; Sc 2.10; Sc 2.38"}, "electrons_that_the_electrode's_own_atoms_gain_at_the_bottom_and_top_by_Bader": [0.13, 0.15], "cation_planes_from_the_bottom": {"height_A": [0.0, 2.49, 4.97, 7.44, 9.91, 12.37, 14.9, 17.46], "cations'_offset_above_their_layer's_anions_A": [0.46, 0.48, 0.49, 0.48, 0.48, 0.47, 0.53, 0.62], "that_offset_in_the_bulk_A": [0.5, 0.5, 0.5, 0.5, 0.5, 0.5, 0.5, 0.5], "states_at_the_Fermi_level_per_eV_and_cation": [0.039, 0.0046, 0.00085, 0.00025, 0.00043, 0.0018, 0.011, 0.064], "cations'_mean_Bader_charge_e": [2.22, 2.23, 2.23, 2.23, 2.23, 2.21, 1.98, 2.01], "that_offset_without_the_defect_A": [0.49, 0.51, 0.51, 0.51, 0.51, 0.5, 0.5, 0.54], "the_defect's_shift_of_the_bands_against_the_Fermi_level_eV": [-0.06, -0.14, -0.25, -0.39, -0.49, -0.54, -0.64, -0.16]}}, "r²SCAN+rVV10_structure": {"formula": "Sc16N47Al72", "cell_A": [[5.636, 0.0, 0.0], [0.0, 9.81, 0.0], [-2.689, 2.598, 32.323]], "only_these_atoms_are_printed": "those within 4.5 Å of the defect", "the_emptied_site_x_y_z_A": [4.83, 4.92, 14.5], "atoms_x_y_z_A": "N 0.07 3.12 11.82; N 0.06 6.72 11.82; N 2.64 4.92 12.04; Sc 4.74 4.92 12.11; Al 1.83 3.23 12.44; Al 1.83 6.60 12.44; Al 4.64 1.71 12.45; Al 4.64 8.13 12.45; N 4.55 1.85 14.32; N 1.74 6.69 14.32; N 1.74 3.15 14.33; N 4.55 7.98 14.33; Sc 2.75 4.92 14.77; Al 5.62 3.25 14.96; Al 2.77 8.16 14.96; Al 2.78 1.68 14.97; Al 5.63 6.60 14.99; N 2.65 4.93 16.82; N 0.02 3.18 16.83; N 2.83 8.06 16.83; N 2.84 1.79 16.85; N 0.03 6.67 16.87; Al 1.84 3.30 17.41; Al 4.64 8.20 17.41; Al 4.65 1.67 17.44; Al 1.86 6.57 17.45; Sc 4.65 4.92 17.56"}, "notes_on_the_results": {"doubts": ["In this stack, the bottom electrode's plane 1, counted from the film, rearranged, with atoms 0.4 Å (rms) from its crystal's sites.", "In the capacitor that it's compared with, the bottom electrode's plane 1, counted from the film, rearranged, with atoms 0.4 Å (rms) from its crystal's sites."]}, "run_times": ["r²SCAN+rVV10 relaxation of the film's bulk crystal in VASP (12 atoms): 1,844 s on 32 vCPUs (AMD EPYC).", "r²SCAN+rVV10, PBEsol, LDA, RPBE, TASK band edges of the film's bulk crystal in VASP (12 atoms): 82 s on 32 vCPUs (Intel Xeon).", "HSE06 band edges of the film's bulk crystal in VASP (12 atoms): 927 s on 32 vCPUs (AMD EPYC).", "r²SCAN+rVV10 Berry phases and PBEsol optical permittivity of the film's bulk crystal in VASP (12 atoms): 672 s on 32 vCPUs (AMD EPYC).", "r²SCAN+rVV10 relaxation of an electrode's bulk crystal in VASP (4 atoms): 194 s on 16 vCPUs (AMD EPYC).", "r²SCAN+rVV10 relaxation and single points of a molecule in VASP (2 atoms): 178 s on 16 vCPUs (AMD EPYC).", "search for an interface's structure with the learned potential PET-MAD, 2 runs (88 atoms): 438 to 482 s each on 32 vCPUs (Intel Xeon).", "first relaxation of a capacitor with the learned potential PET-MAD, 6 runs (112 to 136 atoms): 15 to 31 s each on 8 vCPUs (AMD EPYC, Intel Xeon).", "r²SCAN+rVV10 relaxation of a capacitor in VASP, with steps from PET-MAD, 9 runs (112 to 136 atoms): 1,036 to 2,783 s each on 32 vCPUs (AMD EPYC, Intel Xeon).", "search for a defect's site with the learned potential PET-MAD (136 atoms): 58 s on 32 vCPUs (AMD EPYC).", "r²SCAN+rVV10 single point of a capacitor in VASP, with Bader charges by critic2, 2 runs (135 to 136 atoms): 570 to 701 s each on 32 vCPUs (AMD EPYC, Intel Xeon).", "PBEsol, LDA, RPBE single points of a capacitor in VASP, 2 runs (135 to 136 atoms): 568 to 631 s each on 32 vCPUs (AMD EPYC).", "PBEsol single point of a capacitor in VASP, 2 runs (135 to 136 atoms): 477 to 624 s each on 32 vCPUs (AMD EPYC, Intel Xeon).", "r²SCAN+rVV10 single point of a capacitor with spin in VASP, 2 runs (135 to 136 atoms): 1,215 to 1,771 s each on 32 vCPUs (Intel Xeon).", "TASK single point of a capacitor in VASP (136 atoms): 753 s on 32 vCPUs (AMD EPYC).", "r²SCAN+rVV10 band edges and Berry phase of a crystal that repeats the film's middle in VASP (12 atoms): 106 s on 32 vCPUs (AMD EPYC)."]}